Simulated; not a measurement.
{"formula": "Ac2Ti2O5S2", "space_group": "I4/mmm", "property": "effective masses", "method": {"name": "r²SCAN without spin–orbit coupling or phonons, as the bare bands' conductivity masses, averaged over each edge's carriers at 300 K", "program": "The DFT code and BoltzTraP2 26.3.1", "known_error": "In our tests against HSE06 with spin–orbit coupling, r²SCAN's mean masses were 8% off for the electrons of 12 semiconductors and 13% off for the holes of nine, which were mostly too light."}, "notes": ["A carrier's mass is the harmonic mean over directions.", "The distance to the next band is the least at one k-point, among the states within 0.1 eV of the edge.", "Spin–orbit coupling on its heavy atoms can change the masses markedly.", "Values are capped at 50 mₑ. A heavier mass is only rough, and the interpolation's noise can make it far too light.", "Coordinates of k are in the reciprocal axes of the conventional cell.", "The remaining notes are on the crystal's structure and ground state.", "The gap in r²SCAN is typically 20 to 30% too narrow, by our tests.", "With spin–orbit coupling a gap in r²SCAN is usually too narrow, so it needn't be nearer the real one than the gap without."], "structure": {"cell": {"a": 3.971, "c": 23.92}, "sites": [["Ac", "4e", 0, 0, 0.3368], ["Ti", "4e", 0, 0, 0.0747], ["O", "2a", 0, 0, 0], ["O", "8g", 0, 0.5, 0.0914], ["S", "4e", 0, 0, 0.2009]], "relaxed_in": "r²SCAN", "starting_structure": "a guess, made by putting other elements into another crystal's structure, and relaxing or resizing it with learned potentials"}, "values": {"electron_mass_mₑ": 0.96, "electron_masses_by_direction_mₑ": {"in the ab plane": 0.64, "along c": "over 50"}, "electron_density_of_states_mass_mₑ": 2.1, "effective_density_of_conduction_states_at_300_K_per_cm3": 7.5e+19, "conduction_bottom_at": "Γ", "distance_to_the_next_conduction_band_eV": 0.03, "hole_mass_mₑ": 0.73, "hole_masses_by_direction_mₑ": {"in the ab plane": 0.48, "along c": "over 50"}, "hole_density_of_states_mass_mₑ": 2.9, "effective_density_of_valence_states_at_300_K_per_cm3": 1.2e+20, "valence_top_at": "zone-boundary point k = (0, 0, 1)", "distance_to_the_next_valence_band_eV": 0.0}, "ground_state": {"method": "r²SCAN", "program": "dft", "energy_above_hull_meV_per_atom": 65, "magnetic_order": "none"}, "notes_on_the_results": {"notes": ["The conduction band comes within 0.02 eV of its bottom at the zone-boundary point k = (0, 0, 1) too.", "Electrons, whose edge lies at Γ: 0.64 mₑ in the ab plane and over 37000 along c, with a harmonic mean of 0.96. Their band comes within 0.02 eV of that edge at the zone-boundary point k = (0, 0, 1), where the gap counts as direct. Their density-of-states mass, with all bands and valleys, is 2.07 mₑ. At the edge's own wavevector, the next band lies 0.03 eV higher. Among the states within 0.1 eV of the edge, that vertical distance is no smaller.", "Holes, whose edge lies at the zone-boundary point k = (0, 0, 1): 0.48 mₑ in the ab plane and over 1100 along c, with a harmonic mean of 0.73. Their density-of-states mass, with all bands and valleys, is 2.90 mₑ. Two bands meet at the edge, to within 5 meV."]}, "run_times": {"this_property": ["r²SCAN single point with band energies, 2 runs (11 atoms, 49 k-points): 11 s (bands at 2 k-points) and 19 s (bands at 40 k-points) on 4 vCPUs (Intel Xeon).", "r²SCAN single point with band energies, 5 runs (11 atoms, 49 k-points): from 8 s (bands at 250 k-points) to 25 s (bands at 320 k-points) on 16 vCPUs, summing to 77 s.", "BoltzTraP2, band interpolation and Boltzmann transport (11 atoms, 6 bands, 659 irreducible k-points): 14 s on 4 vCPUs (AMD EPYC).", "Together these used 23 vCPU-minutes."]}}